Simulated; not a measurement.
{"property": "cleavage with guests", "host": "Co", "host_structure": "hcp", "plane": "(0 0 0 1)", "guest": "Sn on Co sites", "coverage": "4.78 per nm², which is 1 in 4 of the plane's own cells", "series": ["The cleavage of hcp Co on (0 0 0 1), with guests on Co sites, 1 in 4 cells", "The cleavage of hcp Co on (0 0 0 1), with Sn on Co sites"], "definition": "The guests lie in an ordered sheet at the cut. The work of separation is the energy to part the crystal at a cut, per unit area, and so is the sum of the two new faces' energies. The rigid one moves the two sides apart with no atom relaxed, and the traction is its slope with the opening. The relaxed work's change for each guest is the guest's energy on the new face less that in the crystal, which is the segregation energy in Rice and Wang's theory of embrittlement. A negative one weakens the crystal. The number of guests is fixed, as in a fast fracture, and every cell is neutral. The relaxed work takes them from their lowest form in the crystal to their lowest on a face, and the rigid one parts the crystal as it has relaxed around them. The rigid values are those of one cut. The cut one layer further along, or one that leaves the guests on the other half, can be weaker. Other defects of the same atoms in the crystal, such as an interstitial guest beside a vacancy, weren't searched, and may be lower. The z axis is the plane's normal, so a slab's upper face is (0 0 0 1).", "method": "PBEsol in VASP 6.6.1 (a patched build), on 32 sites that are 15.9 Å thick, in a cell of 4.91 × 4.91 Å at 60°, with about 12.5 Å of vacuum once they're apart. The learned potential PET-OMat ranked the plane's cuts, of which PBEsol's lowest was taken, and searched the clean faces for a reconstruction in this cell. It then relaxed the guest from the faces' outermost Co sites, and from each sort of Co site in the crystal, in 22 relaxations. PBEsol relaxed the lowest forms, and every value and structure here is DFT's. In the crystal the plane's lattice and the cell's lean were held, and its height relaxed on the coarser mesh, so the traction at no opening isn't quite zero. The guest was given no moment of its own in its relaxations. Proposed forms in which a layer peels off, or a whole dense plane of a clean face slides onto other sites, were left out, since in a metastable crystal they begin another phase. The slab's middle, with 8 of its atoms, was held as in the crystal. The rest was relaxed on 36 k-points, and the energy is on 81 k-points, with Methfessel–Paxton smearing of 0.16 eV and, where its faces differ, a dipole correction. A relaxation had that only if the slab has a gap and its two vacuum levels differ by over 1 eV. The closed cell has the same points in the plane, and its cut was opened by lengthening its third vector, with fewer points along that as it opens, which can move the curve's tail by up to 3% of the work. All values are from plane waves to 600 eV and the PAW datasets Co_sv_GW and Sn_d_GW. Stresses were corrected for the basis's Pulay stress. The runs had collinear spin, from a ferromagnetic start. r²SCAN, RPBE and r²SCAN+rVV10 repeated the key energies, and the traction at PBEsol's peak, as single points on its structures, strained to their own lattices, but for r²SCAN+rVV10, which is on r²SCAN's. The other functionals had the starting moments of PBEsol's magnetic states, and tried no others. Bader's charges are from critic2. Neighbours are listed out to 2.98 Å, or to 1.22 times the nearest one's distance if that is more, and gaps are those on the k-mesh. There is no spin–orbit coupling, zero-point motion or temperature.", "known_errors": "On the cases calculated so far, the main method missed its check against published measurements, most of them taken from abstracts or at second hand: against solutes' measured enthalpies of segregation to elements' surfaces, the sign was right in 63 of 69. The size was off by 85% (0.33 eV) at the median of 30, and typically 1.7 times the measured one, and the order was right in 87% of the pairs whose measurements differ by over 30%. In a few tests, a finer k-mesh, a thicker slab or single points in a second code, our DFT code, moved a guest's change in the relaxed work by about 0.01 eV, or under 1% of its cell's work. A harder search of 9 random cases moved none by over 0.01 eV. Those forms are included, but a face, or a guest on a site, may have a lower one too. The changes in the rigid work and the traction depend far more on the guest's form, and on how it lies to the cut: with N in AlN, two equally low forms give the first as 0.0 and −1.0 eV. r²SCAN overstates ferromagnetic metals' moments, so PBEsol is the main method here.", "change_in_the_relaxed_work_eV_per_guest": {"PBEsol": -2.19, "r2SCAN": -2.36, "RPBE": -2.09, "r2SCAN+rVV10": -2.37}, "agreement_on_that_change": "The methods agree on the sign. They span 0.28 eV, or 12% of their mean size.", "change_in_the_relaxed_work_percent": {"PBEsol": -33.2, "r2SCAN": -40.9, "RPBE": -40.1, "r2SCAN+rVV10": -35.4}, "change_in_the_rigid_work_eV_per_guest": {"PBEsol": -1.36, "r2SCAN": -1.53, "RPBE": -1.32, "r2SCAN+rVV10": -1.54}, "change_in_the_peak_traction_percent": {"PBEsol": -17.4, "r2SCAN": -27.1, "RPBE": -21.4, "r2SCAN+rVV10": -25.6}, "agreement_on_the_traction's_change": "The methods agree on the sign. They span 9.7 percentage points, or 42% of their mean size.", "relaxed_work_of_separation_J_per_m2": {"with_guests": {"PBEsol": 3.39, "r2SCAN": 2.59, "RPBE": 2.27, "r2SCAN+rVV10": 3.28}, "clean": {"PBEsol": 5.07, "r2SCAN": 4.38, "RPBE": 3.8, "r2SCAN+rVV10": 5.07}}, "peak_traction_GPa": {"with_guests": {"PBEsol": 30.0, "r2SCAN": 25.3, "RPBE": 22.7, "r2SCAN+rVV10": 27.4}, "clean": {"PBEsol": 36.3, "r2SCAN": 34.7, "RPBE": 28.9, "r2SCAN+rVV10": 36.9}}, "cut": {"bonds_broken_in_the_cell": "12 Co–Co of 2.44 Å", "outermost_atoms": "4 Co on both faces", "gap_between_its_atomic_planes_ang": 1.98}, "perfect_crystal_PBEsol": {"space_group": "P6_3/mmc (194)", "conventional_cell_to_which_the_indices_refer": {"a_ang": 2.457, "c_ang": 3.969, "gamma": 120.0}, "atoms": [{"element": "Co", "neighbours_ang": "6 Co at 2.439, 6 Co at 2.457", "bader_charge_e": 0.0, "moment_muB": 1.64}]}, "guest_in_the_crystal_PBEsol": {"distance_from_the_cut's_middle_ang": 1.07, "neighbours_ang": "6 Co at 2.457, 6 Co at 2.585", "bader_charge_e": 0.49, "moment_muB": -0.1, "expansion_along_the_normal_on_the_coarser_mesh_ang": 0.24, "that_on_the_finer_mesh_estimated_from_its_remaining_stress_ang": 0.22, "starts_on_the_coarser_mesh": [{"start": "one of the search's", "ended": "as the one given"}], "structure": {"cell_ang": [[4.915, 0.0, 0.0], [2.457, 4.256, 0.0], [0.0, 0.0, 16.112]], "atoms_ang": ["Co -1.229 -0.737 1.135", "Co -1.229 0.709 3.081", "Co -1.229 -0.711 5.065", "Co -1.229 0.709 7.049", "Co -1.229 -0.711 9.033", "Co -1.229 0.709 11.018", "Co -1.229 -0.737 12.964", "Co 0.024 1.433 1.135", "Co -0.004 2.840 3.075", "Co 0.002 1.420 5.065", "Co 0.000 2.837 7.049", "Co 0.002 1.420 9.033", "Co -0.004 2.840 11.024", "Co 0.024 1.433 12.964", "Co 0.005 2.835 15.105", "Co 1.229 -0.709 1.012", "Co 1.229 0.705 3.075", "Co 1.229 -0.709 5.071", "Co 1.229 0.709 7.049", "Co 1.229 -0.709 9.027", "Co 1.229 0.705 11.024", "Co 1.229 -0.709 13.087", "Co 1.229 0.715 15.105", "Co 2.433 1.433 1.135", "Co 2.461 2.840 3.075", "Co 2.456 1.420 5.065", "Co 2.457 2.837 7.049", "Co 2.456 1.420 9.033", "Co 2.461 2.840 11.024", "Co 2.433 1.433 12.964", "Co 2.452 2.835 15.105", "Sn -1.229 0.709 15.105"]}}, "guest_on_a_face_PBEsol": {"face": "upper", "height_over_the_host's_outermost_atom_ang": 0.78, "neighbours_ang": "6 Co at 2.579, 3 Co at 3.038", "bader_charge_e": 0.29, "moment_muB": -0.07, "work_function_eV": {"upper_face": 4.41, "lower_face": 5.14}, "moment_muB_per_cell": 49.02, "starts_on_the_coarser_mesh": [{"start": "one of the search's", "ended": "as the one given"}], "structure": {"cell_ang": [[4.915, 0.0, 0.0], [2.457, 4.256, 0.0], [0.0, 0.0, 26.4]], "atoms_ang": ["Co -1.229 -0.710 6.298", "Co -1.229 0.709 8.227", "Co -1.229 -0.709 10.235", "Co -1.229 0.709 12.203", "Co -1.229 -0.710 14.188", "Co -1.229 0.709 16.149", "Co -1.229 -0.692 18.150", "Co 0.000 1.418 6.298", "Co -0.001 2.837 8.225", "Co -0.001 1.418 10.235", "Co 0.000 2.837 12.203", "Co 0.000 1.418 14.188", "Co 0.008 2.832 16.175", "Co -0.016 1.409 18.150", "Co -0.005 2.840 20.063", "Co 1.228 -0.710 6.299", "Co 1.228 0.708 8.225", "Co 1.228 -0.710 10.236", "Co 1.228 0.709 12.203", "Co 1.228 -0.710 14.188", "Co 1.228 0.718 16.175", "Co 1.228 -0.710 18.139", "Co 1.228 0.704 20.063", "Co 2.457 1.418 6.298", "Co 2.457 2.837 8.225", "Co 2.458 1.418 10.235", "Co 2.457 2.837 12.203", "Co 2.457 1.418 14.188", "Co 2.449 2.832 16.175", "Co 2.472 1.409 18.150", "Co 2.461 2.840 20.063", "Sn -1.229 0.709 20.846"]}}, "clean_slab_PBEsol": {"work_function_eV": 5.13, "moment_muB_per_cell": 51.3, "largest_move_from_the_crystal's_sites_ang": 0.04}, "rigid_opening_with_guests_PBEsol": {"columns": ["opening_ang", "energy_J_per_m2", "traction_GPa", "largest_moment_muB"], "rows": ["0 | 0.0 | 0.48 | 1.64", "0.25 | 0.368 | 24.5 | 1.72", "0.45 | 0.923 | 29.8 | 1.75", "0.51 | 1.104 | 30.0 | 1.76", "0.65 | 1.521 | 29.0 | 1.77", "0.9 | 2.196 | 24.5 | 1.78", "1.4 | 3.155 | 14.0 | 1.79", "2.2 | 3.845 | 4.4 | 1.79", "apart | 4.105 | – | 1.79"]}, "rigid_opening_clean_PBEsol": {"columns": ["opening_ang", "energy_J_per_m2", "traction_GPa", "largest_moment_muB"], "rows": ["0 | 0.0 | -0.28 | 1.64", "0.25 | 0.416 | 28.7 | 1.7", "0.45 | 1.076 | 35.7 | 1.74", "0.54 | 1.403 | 36.3 | 1.75", "0.65 | 1.801 | 35.6 | 1.76", "0.9 | 2.638 | 30.7 | 1.77", "1.4 | 3.866 | 18.5 | 1.77", "2.2 | 4.782 | 6.15 | 1.76", "apart | 5.146 | – | 1.75"]}, "run_times": ["PBEsol relaxation of the crystal, in VASP (2 atoms): 621 s on 16 vCPUs (AMD EPYC).", "a search of cuts and their faces on the learned potential PET-OMat (8 atoms): 59 s on 16 vCPUs (Intel Xeon).", "PBEsol relaxation of a slab, in VASP (8 atoms): 302 s on 16 vCPUs (AMD EPYC).", "PBEsol relaxation of a slab, from a shake, in VASP (8 atoms): 1,439 s on 16 vCPUs (AMD EPYC).", "a search of faces in a wider cell on the learned potential PET-OMat (32 atoms): 174 s on 16 vCPUs (AMD EPYC).", "PBEsol relaxation of a slab, in VASP, 2 runs (32 atoms): 1,550 to 4,564 s each on 32 vCPUs (AMD EPYC).", "PBEsol relaxation of a slab, from a shake, in VASP (32 atoms): 11,668 s on 32 vCPUs (AMD EPYC).", "a search of a guest's sites on the learned potential PET-OMat (32 atoms): 67 s on 16 vCPUs (AMD EPYC).", "PBEsol single point of the closed cell, in VASP, 3 runs (32 atoms): 987 to 2,227 s each on 32 vCPUs (AMD EPYC, Intel Xeon).", "PBEsol single point of a slab, in VASP, 4 runs (32 atoms): 1,635 to 3,038 s each on 32 vCPUs (AMD EPYC, Intel Xeon).", "PBEsol single point of a partly opened cut, in VASP, 14 runs (32 atoms): 1,065 to 2,350 s each on 32 vCPUs (AMD EPYC, Intel Xeon).", "r²SCAN relaxation of the crystal, in VASP (2 atoms): 538 s on 16 vCPUs (AMD EPYC).", "r²SCAN single point of the closed cell, in VASP, 2 runs (32 atoms): 1,432 to 2,101 s each on 32 vCPUs (AMD EPYC).", "r²SCAN single point of a slab, in VASP, 4 runs (32 atoms): 1,884 to 2,958 s each on 32 vCPUs (AMD EPYC, Intel Xeon).", "r²SCAN single point of a partly opened cut, in VASP, 2 runs (32 atoms): 2,935 to 4,247 s each on 32 vCPUs (AMD EPYC).", "RPBE relaxation of the crystal, in VASP (2 atoms): 219 s on 16 vCPUs (AMD EPYC).", "RPBE single point of the closed cell, in VASP, 2 runs (32 atoms): 1,102 to 1,320 s each on 32 vCPUs (AMD EPYC, Intel Xeon).", "RPBE single point of a slab, in VASP, 4 runs (32 atoms): 1,266 to 3,553 s each on 32 vCPUs (AMD EPYC, Intel Xeon).", "RPBE single point of a partly opened cut, in VASP, 2 runs (32 atoms): 1,412 to 2,049 s each on 32 vCPUs (AMD EPYC, Intel Xeon).", "r²SCAN+rVV10 single point of the closed cell, in VASP, 2 runs (32 atoms): 2,152 to 3,545 s each on 32 vCPUs (AMD EPYC, Intel Xeon).", "r²SCAN+rVV10 single point of a slab, in VASP, 4 runs (32 atoms): 2,270 to 3,800 s each on 32 vCPUs (AMD EPYC, Intel Xeon).", "r²SCAN+rVV10 single point of a partly opened cut, in VASP, 2 runs (32 atoms): 3,288 to 3,358 s each on 32 vCPUs (AMD EPYC).", "PBEsol relaxation of the crystal with its guest, in VASP (32 atoms): 2,219 s on 32 vCPUs (Intel Xeon)."]}